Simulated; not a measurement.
{"formula": "PdAl3", "space_group": "Pnma", "property": "orbital make-up of the electronic states", "method": {"name": "r²SCAN, with Löwdin's projections of the states", "program": "our DFT code", "known_error": "In our tests on 61 crystals, our DFT code and VASP agreed within 0.05 eV on a centre and 1 point on a share nine times in ten, but another choice of orbitals often changes a share by 10 to 60% of itself, and typically moves a centre by 0.1 eV, or by 0.3 for an early metal's d and 0.7 for a metal's p."}, "notes": ["Our DFT code projects the states on free atoms' orbitals, made orthogonal by Löwdin's method, and our own script averages over energy, so counts and shares are approximate.", "A shell's centre is the mean energy of the middle 80% of its filled states, over all its element's atoms, and its marks are the means around their 10% and 90% points. Its count includes its share of the bonds, so a formally empty shell has one too.", "Energies are from the Fermi level, and states are counted down to −12 eV, or −17 for Al 3p. A shell may have gaps between its marks, so its centre is a mean and needn't be a level. Weight in a distant band can pull a mark far out, and the centre too.", "Densities of states are of both spins, and are converged to about 5%, except beside narrow peaks and in dips. Those at the Fermi level are averaged over about 0.1 eV, so beside a steep edge they take in its tail.", "The rest of the states lies in shells that aren't named, such as most elements' outer s, or in no orbital, as between the atoms. Most metals' empty p shells aren't projected on, so their neighbours' counts and shares take in part of that weight."], "structure": {"cell": {"a": 6.651, "b": 7.796, "c": 5.005}, "sites": [["Pd", "4c", 0.1318, 0.25, 0.0516], ["Al", "4c", 0.0192, 0.25, 0.5651], ["Al", "8d", 0.1683, 0.5437, 0.8402]], "relaxed_in": "r²SCAN", "starting_structure": "a guess, made by putting other elements into another crystal's structure, and relaxing or resizing it with learned potentials"}, "values": {"filled_shells": {"Pd 4d": {"electrons_per_atom": 9.3, "centre_eV": -4.86, "lower_mark_eV": -6.2, "upper_mark_eV": -3.1}, "Al 3p": {"electrons_per_atom": 2.1, "centre_eV": -3.99, "lower_mark_eV": -8.2, "upper_mark_eV": -0.8}}, "states_at_the_fermi_level_per_eV_per_atom": 0.24, "mean_states_per_eV_per_atom_in_ranges_from_the_fermi_level": {"−1.5 to 0 eV": 0.33, "−0.3 to 0 eV": 0.26, "0 to 0.3 eV": 0.23, "0 to 1.5 eV": 0.25}, "shares_at_the_fermi_level_percent": {"Al 3p": 65, "Pd 4d": 10, "the rest": 24}, "states_at_the_fermi_level_per_eV_per_atom_of_its_element": {"Pd 4d": 0.099, "Al 3p": 0.21}}, "ground_state": {"method": "r²SCAN", "program": "our DFT code", "energy_above_hull_meV_per_atom": 25, "magnetic_order": "none"}, "notes_on_the_results": {"notes": ["Within 1.5 eV of the Fermi level the density of states, per eV and atom and averaged over about 0.1 eV, is highest (0.43) at the upper end of that range. Within 1.5 eV of the Fermi level it is lowest (0.17) at +0.70 eV."]}, "run_times": {"this_property": ["Our DFT code, r²SCAN single point with density of states (16 atoms, 210 k-points, 1,170-point k-mesh for the density of states): 33 s on 16 vCPUs (Intel Xeon)."]}}